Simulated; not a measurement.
{"formula": "FrHTe", "space_group": "Amm2", "property": "band gap", "method": {"name": "HSE06, without phonons or spin–orbit coupling, but for the values that name the coupling", "program": "dft", "known_error": "In our tests on 150 semiconductors to which it gave 1 to 4 eV, HSE06 missed the measured gap by 0.3 eV on average, and was up to about 1 eV too narrow in ionic ones."}, "notes": ["HSE06's band edges were sought on its k-mesh, at points where the ground state's bands lie at or near their edges, and where its own levels pointed to a narrower gap. So a place that symmetry doesn't fix is usually taken from those bands, and is only rough.", "The change that spin–orbit coupling makes to the gap is from HSE06 made self-consistent with it.", "In our tests on 16 gaps under 4 eV, HSE06 with the coupling was 0.2 eV narrower than measured on average, and it can be 1 eV narrower in an ionic crystal.", "Coordinates of k are in the reciprocal axes of the conventional cell.", "The remaining notes are on the crystal's structure and ground state.", "Nearly all the compounds of Fr from which the hull is built are copies of like elements' compounds, so a missing competing phase is likelier than usual."], "structure": {"cell": {"a": 6.507, "b": 6.161, "c": 10.9}, "sites": [["Fr", "2a", 0, 0, 0], ["Fr", "2b", 0.5, 0, 0.3381], ["H", "4d", 0, 0.0611, 0.3028], ["Te", "4c", 0.2839, 0, 0.669]], "relaxed_in": "r²SCAN+rVV10", "starting_structure": "a guess, made by putting other elements into another crystal's structure, with its cell estimated from like compounds, by learned potentials and a fit to DFT's volumes"}, "values": {"band_gap_eV": 1.18, "gap_type": "indirect", "valence_top_at": "zone-boundary point k = (0, 0, 1)", "conduction_bottom_at": "near k = (0.5, 0.29, 0.01)", "least_direct_gap_eV": 1.59, "least_direct_gap_at": "near k = (0.5, 0.34, 0.96)", "band_gap_with_spin_orbit_eV": 1.07, "least_direct_gap_with_spin_orbit_eV": 1.41}, "ground_state": {"method": "r²SCAN+rVV10", "program": "dft", "energy_above_hull_meV_per_atom": 13, "band_gap_eV": 0.71, "band_gap_with_spin_orbit_eV": 0.61, "magnetic_order": "none"}, "run_times": {"this_property": ["HSE06 single point with band energies, 2 runs (6 atoms): 14 s (3×3×3 k-mesh, bands at 3 k-points) and 24 s (90 k-points, bands at 10 k-points) on 16 vCPUs (Intel Xeon).", "HSE06+SOC single point with band energies (6 atoms, 3×3×3 k-mesh, bands at 3 k-points): 8.2 min on 32 vCPUs (Intel Xeon).", "Together these used 4.6 vCPU-hours."]}}